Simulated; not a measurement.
{"series": "Adsorption of TiCl4 on wurtzite ZnO(10-10)", "what_changes": "how the surface is ended", "about": "These values are gathered from the members' own records, and the series may have further members that aren't given here. A pair of members is compared in the methods that have both. The methods disagree on it if two put it in opposite orders, each by more than any stated margin, and it's otherwise too close to tell if one is within that margin. Signs are counted likewise. A percentage is null where the mean size is within the margin. Agreement between methods doesn't show that they're right.", "quantities": [{"quantity": "adsorption energy, in eV", "methods_and_checks": ["Plane-wave PAW DFT, with one adsorbate in a periodic slab's cell. A learned potential proposed the poses, r²SCAN+rVV10 relaxed the best, and the other functionals took its lowest structure, which they relaxed again on metals and left as it was elsewhere, so another form may be lower in them. Each value is for the lowest structure found in which the adsorbate stays whole, counted from the clean slab and the free adsorbate, and is negative for binding. A member that reacted in every start, or in effect in its lowest structure, is missing. Reactions weren't searched for and no barrier was calculated, so a member with no remark on a lower product may be only metastable too. Members can also differ in their cell, as each one's coverage shows, and unlike surfaces in their slab's thickness and in how fully they're ended."], "members": [{"member": "bare wurtzite ZnO(10-10)", "note": "0.7 per nm²; Ti bonded to the surface's O at 1.87 Å; the search also met a lower product of a reaction, at -3.44 eV in r²SCAN+rVV10; its class is unchecked against measurements", "r²SCAN+rVV10": -3.33, "rev-vdW-DF2": -2.79, "RPBE-D3": -2.83, "HSE06-D3": -3.5, "ωB97M-V": -3.4}, {"member": "fluorinated wurtzite ZnO(10-10), with 11.9 F per nm²", "note": "0.7 per nm²; Ti bonded to the surface's O at 1.91 Å, with 1 Ti–Cl bond much stretched, with 1 Zn–O and 2 Zn–F bonds of the slab opened; counted from a metastable form of the clean slab; the search also met a lower product of a reaction, at -2.28 eV in r²SCAN+rVV10; its class is unchecked against measurements; its own record has a doubt", "r²SCAN+rVV10": -1.93, "rev-vdW-DF2": -1.03, "RPBE-D3": -0.45, "HSE06-D3": -1.63, "ωB97M-V": -1.83}, {"member": "hydroxylated wurtzite ZnO(10-10), with 3.0 terminal OH, 3.0 bridging OH and 3.0 H₂O per nm²", "note": "0.7 per nm²; Ti bonded to the surface's O at 1.69 Å, hydrogen-bonded, with 1 Ti–Cl bond much stretched, with 1 Zn–O and 2 O–H bonds of the slab opened; its class is unchecked against measurements; its own record has a doubt", "r²SCAN+rVV10": -2.02, "rev-vdW-DF2": -1.55, "RPBE-D3": -1.67, "HSE06-D3": -2.15, "ωB97M-V": -2.19}], "agreement": {"margin": 0.05, "all methods": {"on_each_member's_sign": {"agree": 3, "disagree": 0}, "on_each_pair's_order": {"agree": 3, "disagree": 0}}, "rev-vdW-DF2 against r²SCAN+rVV10": {"on_each_member's_sign": {"agree": 3, "disagree": 0}, "on_each_pair's_order": {"agree": 3, "disagree": 0}, "mean_difference": 0.637, "mean_absolute_difference_as_percent_of_the_mean_size": 26.2, "mean_absolute_difference_in_changes_between_members_as_percent_of_their_mean_size": 30.7}, "RPBE-D3 against r²SCAN+rVV10": {"on_each_member's_sign": {"agree": 3, "disagree": 0}, "on_each_pair's_order": {"agree": 3, "disagree": 0}, "mean_difference": 0.777, "mean_absolute_difference_as_percent_of_the_mean_size": 32.0, "mean_absolute_difference_in_changes_between_members_as_percent_of_their_mean_size": 80.7}, "HSE06-D3 against r²SCAN+rVV10": {"on_each_member's_sign": {"agree": 3, "disagree": 0}, "on_each_pair's_order": {"agree": 3, "disagree": 0}, "mean_difference": 0.0, "mean_absolute_difference_as_percent_of_the_mean_size": 8.2, "mean_absolute_difference_in_changes_between_members_as_percent_of_their_mean_size": 33.6}, "ωB97M-V against r²SCAN+rVV10": {"on_each_member's_sign": {"agree": 3, "disagree": 0}, "on_each_pair's_order": {"agree": 3, "disagree": 0}, "mean_difference": -0.0467, "mean_absolute_difference_as_percent_of_the_mean_size": 4.7, "mean_absolute_difference_in_changes_between_members_as_percent_of_their_mean_size": 19.3}}}]}